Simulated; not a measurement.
{"formula": "Rb3AgS2", "space_group": "R-3c", "property": "Bader charges", "method": {"name": "r²SCAN+rVV10, with Bader's analysis of the density", "program": "our DFT code", "known_error": "In our tests on over 100 crystals, our DFT code's and VASP's mean charges of an element differed by 0.01 e in the median, and by about 0.3 e at most, in perchlorates, where our DFT code's match a calculation with all the electrons."}, "notes": ["A Bader charge is not an oxidation state: in a salt it's usually smaller, and in an alloy it also counts how the atoms share the space.", "Our own script averages the atoms' charges, and gives any maximum of the density on a bond between two like atoms of a non-metal or metalloid to those atoms.", "The remaining notes are on the crystal's structure and ground state.", "r²SCAN+rVV10 puts Cu's and Ag's filled d levels too high, so such a compound's gap is typically 0.6 to 1.1 eV too narrow, and can close."], "structure": {"cell": {"a": 8.912, "c": 18.302}, "sites": [["Rb", "18e", 0.2776, 0, 0.25], ["Ag", "6b", 0, 0, 0], ["S", "12c", 0, 0, 0.1277]], "relaxed_in": "r²SCAN+rVV10", "starting_structure": "a guess, made by putting other elements into another crystal's structure, and relaxing or resizing it with learned potentials"}, "values": {"mean_charges_e": {"Rb": 0.79, "Ag": 0.07, "S": -1.22}, "mean_basin_volumes_Å3": {"Rb": 30.8, "Ag": 32.5, "S": 40.5}}, "ground_state": {"method": "r²SCAN+rVV10", "program": "our DFT code", "energy_above_hull_meV_per_atom": 0, "magnetic_order": "none"}, "run_times": {"this_property": ["Our DFT code, r²SCAN+rVV10 single point with Bader charges (12 atoms, 98 k-points): 37 s on 4 vCPUs (Intel Xeon)."]}}